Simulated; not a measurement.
{"series": "On fluorinated wurtzite ZnO(10-10), with 11.9 F per nm², one Zn atom takes 1 of a neutral base", "what_changes": "the ligand", "about": "These values are gathered from the members' own records, and the series may have further members that aren't given here. A pair of members is compared in the methods that have both. The methods disagree on it if two put it in opposite orders, each by more than any stated margin, and it's otherwise too close to tell if one is within that margin. Signs are counted likewise. A percentage is null where the mean size is within the margin. Agreement between methods doesn't show that they're right.", "quantities": [{"quantity": "the energy to take up the last ligand, in eV", "methods_and_checks": ["A model of a step in thermal atomic layer etching. Materials and reagents are varied systematically, so this pair needn't be a known or workable etch. Each value is the energy of its equation's right side less the left, so a large positive one is a very unfavourable step. What isn't in square brackets is a gas. Each gas is the one written molecule, though some would condense or form dimers, as those of Al and Ga do strongly. Plane-wave PAW DFT, with no zero-point terms. Learned potentials proposed the structures, r²SCAN+rVV10 converged them, and any other method is a single point on those. RPBE has no dispersion term, so can put a state that dispersion binds, as it does a large adsorbed molecule, far too high. This sort of step hasn't been checked against measurements on surfaces. With two or more ligands on the atom, one search alone can miss a far lower form. "], "members": [{"member": "CH₃CN", "note": "[surface] + CH₃CN → [Zn with 1 CH₃CN]. With 1 CH₃CN, 1 of the surface's own O has changed site. That state's energy includes this, on which the methods can differ much. The whole face can rebuild to a lower form.", "r²SCAN+rVV10": -1.37, "HSE06-D3(BJ)": -1.35, "rev-vdW-DF2": -1.29, "RPBE": -1.0, "ωB97M-V": -1.4}, {"member": "CO", "note": "[surface] + CO → [Zn with 1 CO]. With 1 CO, 1 of the surface's own O has changed site. That state's energy includes this, on which the methods can differ much. The whole face can rebuild to a lower form.", "r²SCAN+rVV10": -0.59, "HSE06-D3(BJ)": -0.57, "rev-vdW-DF2": -0.56, "RPBE": -0.48, "ωB97M-V": -0.57}, {"member": "DME", "note": "[surface] + DME → [Zn with 1 DME]. With 1 DME, 1 of the surface's own O has changed site. That state's energy includes this, on which the methods can differ much. With 1 DME, the Zn atom has moved 4.4 Å from its site, and is already partly removed. DME is 1,2-dimethoxyethane. The whole face can rebuild to a lower form.", "r²SCAN+rVV10": -1.83, "HSE06-D3(BJ)": -1.39, "rev-vdW-DF2": -1.29, "RPBE": 0.2, "ωB97M-V": -1.79}, {"member": "NH₃", "note": "[surface] + NH₃ → [Zn with 1 NH₃]. With 1 NH₃, 1 of the surface's own O has changed site. That state's energy includes this, on which the methods can differ much. The whole face can rebuild to a lower form.", "r²SCAN+rVV10": -1.63, "HSE06-D3(BJ)": -1.63, "rev-vdW-DF2": -1.58, "RPBE": -1.37, "ωB97M-V": -1.67}, {"member": "NMe₃", "note": "[surface] + NMe₃ → [Zn with 1 NMe₃]. With 1 NMe₃, 1 of the surface's own O has changed site. That state's energy includes this, on which the methods can differ much. With 1 NMe₃, the Zn atom has moved 4.7 Å from its site, and is already partly removed. NMe₃ is trimethylamine. The whole face can rebuild to a lower form.", "r²SCAN+rVV10": -1.86, "HSE06-D3(BJ)": -1.49, "rev-vdW-DF2": -1.41, "RPBE": -0.21, "ωB97M-V": -1.82}, {"member": "N₂H₄", "note": "[surface] + N₂H₄ → [Zn with 1 N₂H₄]. With 1 N₂H₄, 1 of the surface's own O has changed site. That state's energy includes this, on which the methods can differ much. The whole face can rebuild to a lower form.", "r²SCAN+rVV10": -1.93, "HSE06-D3(BJ)": -1.61, "rev-vdW-DF2": -1.52, "RPBE": -0.42, "ωB97M-V": -1.78}, {"member": "PEt₃", "note": "[surface] + PEt₃ → [Zn with 1 PEt₃]. With 1 PEt₃, 1 of the surface's own O has changed site. That state's energy includes this, on which the methods can differ much. With 1 PEt₃, the Zn atom has moved 4.7 Å from its site, and is already partly removed. PEt₃ is triethylphosphine. The whole face can rebuild to a lower form.", "r²SCAN+rVV10": -2.33, "HSE06-D3(BJ)": -2.05, "rev-vdW-DF2": -1.84, "RPBE": -0.54, "ωB97M-V": -2.2}, {"member": "PMe₃", "note": "[surface] + PMe₃ → [Zn with 1 PMe₃]. With 1 PMe₃, 1 of the surface's own O has changed site. That state's energy includes this, on which the methods can differ much. With 1 PMe₃, the Zn atom has moved 4.6 Å from its site, and is already partly removed. PMe₃ is trimethylphosphine. The whole face can rebuild to a lower form.", "r²SCAN+rVV10": -2.14, "HSE06-D3(BJ)": -1.86, "rev-vdW-DF2": -1.69, "RPBE": -0.58, "ωB97M-V": -1.99}, {"member": "THF", "note": "[surface] + THF → [Zn with 1 THF]. With 1 THF, 1 of the surface's own O has changed site. That state's energy includes this, on which the methods can differ much. THF is tetrahydrofuran. The whole face can rebuild to a lower form.", "r²SCAN+rVV10": -1.45, "HSE06-D3(BJ)": -1.41, "rev-vdW-DF2": -1.32, "RPBE": -0.83, "ωB97M-V": -1.51}, {"member": "TMEDA", "note": "[surface] + TMEDA → [Zn with 1 TMEDA]. With 1 TMEDA, 1 of the surface's own O has changed site. That state's energy includes this, on which the methods can differ much. With 1 TMEDA, the Zn atom has moved 4.0 Å from its site, and is already partly removed. TMEDA is tetramethylethylenediamine. The whole face can rebuild to a lower form.", "r²SCAN+rVV10": -2.74, "HSE06-D3(BJ)": -2.37, "rev-vdW-DF2": -2.15, "RPBE": -0.39, "ωB97M-V": -2.71}, {"member": "en", "note": "[surface] + en → [Zn with 1 en]. With 1 en, 1 of the surface's own O has changed site. That state's energy includes this, on which the methods can differ much. With 1 en, the Zn atom has moved 4.8 Å from its site, and is already partly removed. en is ethylenediamine. The whole face can rebuild to a lower form.", "r²SCAN+rVV10": -2.84, "HSE06-D3(BJ)": -2.46, "rev-vdW-DF2": -2.34, "RPBE": -1.0, "ωB97M-V": -2.75}, {"member": "py", "note": "[surface] + pyridine → [Zn with 1 py]. With 1 py, 1 of the surface's own O has changed site. That state's energy includes this, on which the methods can differ much. With 1 py, the Zn atom has moved 4.6 Å from its site, and is already partly removed. py is pyridine. The whole face can rebuild to a lower form.", "r²SCAN+rVV10": -1.85, "HSE06-D3(BJ)": -1.53, "rev-vdW-DF2": -1.43, "RPBE": -0.26, "ωB97M-V": -1.79}], "agreement": {"margin": 0.03, "all methods but RPBE": {"on_each_member's_sign": {"agree": 12, "disagree": 0}, "on_each_pair's_order": {"agree": 53, "disagree": 5, "too_close_to_tell": 8}}, "all methods": {"on_each_member's_sign": {"agree": 11, "disagree": 1}, "on_each_pair's_order": {"agree": 27, "disagree": 32, "too_close_to_tell": 7}}, "HSE06-D3(BJ) against r²SCAN+rVV10": {"on_each_member's_sign": {"agree": 12, "disagree": 0}, "on_each_pair's_order": {"agree": 58, "disagree": 3, "too_close_to_tell": 5}, "mean_difference": 0.237, "mean_absolute_difference_as_percent_of_the_mean_size": 12.6, "mean_absolute_difference_in_changes_between_members_as_percent_of_their_mean_size": 26.8}, "rev-vdW-DF2 against r²SCAN+rVV10": {"on_each_member's_sign": {"agree": 12, "disagree": 0}, "on_each_pair's_order": {"agree": 56, "disagree": 4, "too_close_to_tell": 6}, "mean_difference": 0.345, "mean_absolute_difference_as_percent_of_the_mean_size": 18.4, "mean_absolute_difference_in_changes_between_members_as_percent_of_their_mean_size": 33.5}, "ωB97M-V against r²SCAN+rVV10": {"on_each_member's_sign": {"agree": 12, "disagree": 0}, "on_each_pair's_order": {"agree": 60, "disagree": 1, "too_close_to_tell": 5}, "mean_difference": 0.0483, "mean_absolute_difference_as_percent_of_the_mean_size": 3.7, "mean_absolute_difference_in_changes_between_members_as_percent_of_their_mean_size": 12.1}, "RPBE against r²SCAN+rVV10": {"on_each_member's_sign": {"agree": 11, "disagree": 1}, "on_each_pair's_order": {"agree": 30, "disagree": 31, "too_close_to_tell": 5}, "mean_difference": 1.31, "mean_absolute_difference_as_percent_of_the_mean_size": 69.5, "mean_absolute_difference_in_changes_between_members_as_percent_of_their_mean_size": 124.0}}}, {"quantity": "the energy for the atom to leave with its ligands, in eV", "methods_and_checks": ["A model of a step in thermal atomic layer etching. Materials and reagents are varied systematically, so this pair needn't be a known or workable etch. Each value is the energy of its equation's right side less the left, so a large positive one is a very unfavourable step. What isn't in square brackets is a gas. Each gas is the one written molecule, though some would condense or form dimers, as those of Al and Ga do strongly. Plane-wave PAW DFT, with no zero-point terms. Learned potentials proposed the structures, r²SCAN+rVV10 converged them, and any other method is a single point on those. RPBE has no dispersion term, so can put a state that dispersion binds, as it does a large adsorbed molecule, far too high. This sort of step hasn't been checked against measurements on surfaces. With two or more ligands on the atom, one search alone can miss a far lower form. "], "members": [{"member": "CH₃CN", "note": "[Zn with 1 CH₃CN] → [vacancy] + ZnF₂(CH₃CN). With 1 CH₃CN, 1 of the surface's own O has changed site. That state's energy includes this, on which the methods can differ much. Around the vacancy, 1 of the surface's own O has changed site. That state's energy includes this, on which the methods can differ much. The whole face can rebuild to a lower form.", "r²SCAN+rVV10": 3.44, "HSE06-D3(BJ)": 3.3, "rev-vdW-DF2": 2.95, "RPBE": 2.02, "ωB97M-V": 3.43}, {"member": "CO", "note": "[Zn with 1 CO] → [vacancy] + ZnF₂(CO). With 1 CO, 1 of the surface's own O has changed site. That state's energy includes this, on which the methods can differ much. Around the vacancy, 1 of the surface's own O has changed site. That state's energy includes this, on which the methods can differ much. The whole face can rebuild to a lower form.", "r²SCAN+rVV10": 3.08, "HSE06-D3(BJ)": 2.92, "rev-vdW-DF2": 2.59, "RPBE": 1.8, "ωB97M-V": 3.03}, {"member": "DME", "note": "[Zn with 1 DME] → [vacancy] + ZnF₂(DME). With 1 DME, 1 of the surface's own O has changed site. That state's energy includes this, on which the methods can differ much. With 1 DME, the Zn atom has moved 4.4 Å from its site, and is already partly removed. Around the vacancy, 1 of the surface's own O has changed site. That state's energy includes this, on which the methods can differ much. The whole face can rebuild to a lower form.", "r²SCAN+rVV10": 3.37, "HSE06-D3(BJ)": 2.95, "rev-vdW-DF2": 2.56, "ωB97M-V": 3.32}, {"member": "NH₃", "note": "[Zn with 1 NH₃] → [vacancy] + ZnF₂(NH₃). With 1 NH₃, 1 of the surface's own O has changed site. That state's energy includes this, on which the methods can differ much. Around the vacancy, 1 of the surface's own O has changed site. That state's energy includes this, on which the methods can differ much. The whole face can rebuild to a lower form.", "r²SCAN+rVV10": 3.41, "HSE06-D3(BJ)": 3.29, "rev-vdW-DF2": 2.95, "RPBE": 2.12, "ωB97M-V": 3.41}, {"member": "NMe₃", "note": "[Zn with 1 NMe₃] → [vacancy] + ZnF₂(NMe₃). With 1 NMe₃, 1 of the surface's own O has changed site. That state's energy includes this, on which the methods can differ much. With 1 NMe₃, the Zn atom has moved 4.7 Å from its site, and is already partly removed. Around the vacancy, 1 of the surface's own O has changed site. That state's energy includes this, on which the methods can differ much. The whole face can rebuild to a lower form.", "r²SCAN+rVV10": 3.47, "HSE06-D3(BJ)": 3.05, "rev-vdW-DF2": 2.66, "RPBE": 0.99, "ωB97M-V": 3.4}, {"member": "N₂H₄", "note": "[Zn with 1 N₂H₄] → [vacancy] + ZnF₂(N₂H₄). With 1 N₂H₄, 1 of the surface's own O has changed site. That state's energy includes this, on which the methods can differ much. Around the vacancy, 1 of the surface's own O has changed site. That state's energy includes this, on which the methods can differ much. The whole face can rebuild to a lower form.", "r²SCAN+rVV10": 3.58, "HSE06-D3(BJ)": 3.17, "rev-vdW-DF2": 2.8, "RPBE": 1.13, "ωB97M-V": 3.42}, {"member": "PEt₃", "note": "[Zn with 1 PEt₃] → [vacancy] + ZnF₂(PEt₃). With 1 PEt₃, 1 of the surface's own O has changed site. That state's energy includes this, on which the methods can differ much. With 1 PEt₃, the Zn atom has moved 4.7 Å from its site, and is already partly removed. Around the vacancy, 1 of the surface's own O has changed site. That state's energy includes this, on which the methods can differ much. The whole face can rebuild to a lower form.", "r²SCAN+rVV10": 3.82, "HSE06-D3(BJ)": 3.42, "rev-vdW-DF2": 2.98, "RPBE": 1.12, "ωB97M-V": 3.73}, {"member": "PMe₃", "note": "[Zn with 1 PMe₃] → [vacancy] + ZnF₂(PMe₃). With 1 PMe₃, 1 of the surface's own O has changed site. That state's energy includes this, on which the methods can differ much. With 1 PMe₃, the Zn atom has moved 4.6 Å from its site, and is already partly removed. Around the vacancy, 1 of the surface's own O has changed site. That state's energy includes this, on which the methods can differ much. The whole face can rebuild to a lower form.", "r²SCAN+rVV10": 3.77, "HSE06-D3(BJ)": 3.39, "rev-vdW-DF2": 2.97, "RPBE": 1.27, "ωB97M-V": 3.68}, {"member": "THF", "note": "[Zn with 1 THF] → [vacancy] + ZnF₂(THF). With 1 THF, 1 of the surface's own O has changed site. That state's energy includes this, on which the methods can differ much. Around the vacancy, 1 of the surface's own O has changed site. That state's energy includes this, on which the methods can differ much. The whole face can rebuild to a lower form.", "r²SCAN+rVV10": 3.31, "HSE06-D3(BJ)": 3.21, "rev-vdW-DF2": 2.81, "RPBE": 1.81, "ωB97M-V": 3.34}, {"member": "TMEDA", "note": "[Zn with 1 TMEDA] → [vacancy] + ZnF₂(TMEDA). With 1 TMEDA, 1 of the surface's own O has changed site. That state's energy includes this, on which the methods can differ much. With 1 TMEDA, the Zn atom has moved 4.0 Å from its site, and is already partly removed. Around the vacancy, 1 of the surface's own O has changed site. That state's energy includes this, on which the methods can differ much. The whole face can rebuild to a lower form.", "r²SCAN+rVV10": 3.56, "HSE06-D3(BJ)": 3.2, "rev-vdW-DF2": 2.73, "RPBE": 0.71, "ωB97M-V": 3.51}, {"member": "en", "note": "[Zn with 1 en] → [vacancy] + ZnF₂(en). With 1 en, 1 of the surface's own O has changed site. That state's energy includes this, on which the methods can differ much. With 1 en, the Zn atom has moved 4.8 Å from its site, and is already partly removed. Around the vacancy, 1 of the surface's own O has changed site. That state's energy includes this, on which the methods can differ much. The whole face can rebuild to a lower form.", "r²SCAN+rVV10": 3.89, "HSE06-D3(BJ)": 3.46, "rev-vdW-DF2": 3.1, "RPBE": 1.34, "ωB97M-V": 3.79}, {"member": "py", "note": "[Zn with 1 py] → [vacancy] + ZnF₂(py). With 1 py, 1 of the surface's own O has changed site. That state's energy includes this, on which the methods can differ much. With 1 py, the Zn atom has moved 4.6 Å from its site, and is already partly removed. Around the vacancy, 1 of the surface's own O has changed site. That state's energy includes this, on which the methods can differ much. The whole face can rebuild to a lower form.", "r²SCAN+rVV10": 3.41, "HSE06-D3(BJ)": 3.0, "rev-vdW-DF2": 2.61, "RPBE": 0.91, "ωB97M-V": 3.32}]}, {"quantity": "the energy of the whole removal from this site, in eV", "methods_and_checks": ["A model of a step in thermal atomic layer etching. Materials and reagents are varied systematically, so this pair needn't be a known or workable etch. Each value is the energy of its equation's right side less the left, so a large positive one is a very unfavourable step. What isn't in square brackets is a gas. Each gas is the one written molecule, though some would condense or form dimers, as those of Al and Ga do strongly. Plane-wave PAW DFT, with no zero-point terms. Learned potentials proposed the structures, r²SCAN+rVV10 converged them, and any other method is a single point on those. RPBE has no dispersion term, so can put a state that dispersion binds, as it does a large adsorbed molecule, far too high. This sort of step hasn't been checked against measurements on surfaces. With two or more ligands on the atom, one search alone can miss a far lower form. "], "members": [{"member": "CH₃CN", "note": "[surface] + CH₃CN → [vacancy] + ZnF₂(CH₃CN). Around the vacancy, 1 of the surface's own O has changed site. That state's energy includes this, on which the methods can differ much. The whole face can rebuild to a lower form.", "r²SCAN+rVV10": 2.07, "HSE06-D3(BJ)": 1.95, "rev-vdW-DF2": 1.66, "RPBE": 1.02, "ωB97M-V": 2.03}, {"member": "CO", "note": "[surface] + CO → [vacancy] + ZnF₂(CO). Around the vacancy, 1 of the surface's own O has changed site. That state's energy includes this, on which the methods can differ much. The whole face can rebuild to a lower form.", "r²SCAN+rVV10": 2.49, "HSE06-D3(BJ)": 2.36, "rev-vdW-DF2": 2.03, "RPBE": 1.32, "ωB97M-V": 2.46}, {"member": "DME", "note": "[surface] + DME → [vacancy] + ZnF₂(DME). Around the vacancy, 1 of the surface's own O has changed site. That state's energy includes this, on which the methods can differ much. The whole face can rebuild to a lower form.", "r²SCAN+rVV10": 1.54, "HSE06-D3(BJ)": 1.57, "rev-vdW-DF2": 1.27, "RPBE": 0.94, "ωB97M-V": 1.52}, {"member": "NH₃", "note": "[surface] + NH₃ → [vacancy] + ZnF₂(NH₃). Around the vacancy, 1 of the surface's own O has changed site. That state's energy includes this, on which the methods can differ much. The whole face can rebuild to a lower form.", "r²SCAN+rVV10": 1.78, "HSE06-D3(BJ)": 1.66, "rev-vdW-DF2": 1.38, "ωB97M-V": 1.74}, {"member": "NMe₃", "note": "[surface] + NMe₃ → [vacancy] + ZnF₂(NMe₃). Around the vacancy, 1 of the surface's own O has changed site. That state's energy includes this, on which the methods can differ much. The whole face can rebuild to a lower form.", "r²SCAN+rVV10": 1.61, "HSE06-D3(BJ)": 1.56, "rev-vdW-DF2": 1.26, "RPBE": 0.78, "ωB97M-V": 1.59}, {"member": "N₂H₄", "note": "[surface] + N₂H₄ → [vacancy] + ZnF₂(N₂H₄). Around the vacancy, 1 of the surface's own O has changed site. That state's energy includes this, on which the methods can differ much. The whole face can rebuild to a lower form.", "r²SCAN+rVV10": 1.65, "HSE06-D3(BJ)": 1.57, "rev-vdW-DF2": 1.28, "RPBE": 0.71, "ωB97M-V": 1.64}, {"member": "PEt₃", "note": "[surface] + PEt₃ → [vacancy] + ZnF₂(PEt₃). Around the vacancy, 1 of the surface's own O has changed site. That state's energy includes this, on which the methods can differ much. The whole face can rebuild to a lower form.", "r²SCAN+rVV10": 1.49, "HSE06-D3(BJ)": 1.37, "rev-vdW-DF2": 1.14, "RPBE": 0.58, "ωB97M-V": 1.54}, {"member": "PMe₃", "note": "[surface] + PMe₃ → [vacancy] + ZnF₂(PMe₃). Around the vacancy, 1 of the surface's own O has changed site. That state's energy includes this, on which the methods can differ much. The whole face can rebuild to a lower form.", "r²SCAN+rVV10": 1.63, "HSE06-D3(BJ)": 1.53, "rev-vdW-DF2": 1.28, "RPBE": 0.69, "ωB97M-V": 1.69}, {"member": "THF", "note": "[surface] + THF → [vacancy] + ZnF₂(THF). Around the vacancy, 1 of the surface's own O has changed site. That state's energy includes this, on which the methods can differ much. The whole face can rebuild to a lower form.", "r²SCAN+rVV10": 1.86, "HSE06-D3(BJ)": 1.79, "rev-vdW-DF2": 1.49, "RPBE": 0.97, "ωB97M-V": 1.82}, {"member": "TMEDA", "note": "[surface] + TMEDA → [vacancy] + ZnF₂(TMEDA). Around the vacancy, 1 of the surface's own O has changed site. That state's energy includes this, on which the methods can differ much. The whole face can rebuild to a lower form.", "r²SCAN+rVV10": 0.82, "HSE06-D3(BJ)": 0.82, "rev-vdW-DF2": 0.58, "RPBE": 0.32, "ωB97M-V": 0.8}, {"member": "en", "note": "[surface] + en → [vacancy] + ZnF₂(en). Around the vacancy, 1 of the surface's own O has changed site. That state's energy includes this, on which the methods can differ much. The whole face can rebuild to a lower form.", "r²SCAN+rVV10": 1.05, "HSE06-D3(BJ)": 0.99, "rev-vdW-DF2": 0.76, "RPBE": 0.34, "ωB97M-V": 1.04}, {"member": "py", "note": "[surface] + pyridine → [vacancy] + ZnF₂(py). Around the vacancy, 1 of the surface's own O has changed site. That state's energy includes this, on which the methods can differ much. The whole face can rebuild to a lower form.", "r²SCAN+rVV10": 1.57, "HSE06-D3(BJ)": 1.46, "rev-vdW-DF2": 1.18, "RPBE": 0.64, "ωB97M-V": 1.53}]}]}